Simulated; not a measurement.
{"material": "P6₃/mmc Ti₂AlC(0001) on P4/nmm AgLaOS(001)", "family": "metals on semiconductors and insulators", "design": {"substrate": "AgLaOS", "film": "Ti2AlC", "fit": 1}, "method": "One abrupt interface between two stoichiometric slabs in vacuum, at 0 K, with the film strained to the substrate. Indices are on the axes of each space group's standard setting. Each crystal was relaxed beforehand in r²SCAN+rVV10 in VASP. The learned potential PET-MAD ranked its faces and endings, and with D3 chose the arrangement, and but for magnetic metals and some other magnets set the film's thinning and inner displacements and each slab's far face, which DFT holds as they are. r²SCAN+rVV10 in our DFT code (PAW, 480 eV, dipole correction) relaxed up to 6 Å on each side of the interface, and the same atoms of each slab alone, for up to three pairs of endings. The values are those of the pair with the highest work of separation less the cost of its two cuts, which is the potential's less what the bare slabs gain in DFT. Band edges are those of the unstrained bulk crystals in HSE06, plus any spin–orbit shift from r²SCAN in VASP, lined up by the atoms' potentials in each slab's middle, and followed to the interface along any field there.", "check_against_measurements": {"summary": "The barriers were compared with published measurements on 249 pairs, whatever face was measured and with a pair's two barriers related by its measured gap, and were 0.45 eV off for electrons and 0.53 for holes (root mean square), with the largest misses on wide gaps. Their differences between two substrates under one metal beat predicting none, though for electrons only narrowly without the gaps of over 5 eV, but those between two metals on one substrate didn't: they were 0.44 eV off against 0.38, though 70% of those measured at 0.2 eV or more had the right sign. The works were compared with those of 62 pairs, mostly from liquid drops on ceramics or glass and then raised by 28% (the median by which the solid metals' calculated surface energies exceed their liquids' measured surface tensions), and were 0.76 J/m² too high on average, most of all on nitrides, SiC and diamond, and their differences were worse than predicting none (1.04 against 0.54 J/m²). The dipole is unchecked. Where two metals' barriers were calculated to differ by 0.65 eV or more, the measured difference was typically a third of that, so a ranking of metals is the calculation's, and may not hold in real contacts. The 25 electron barriers that were calculated at 0.6 eV or less, with 1.5 eV or more for holes, were 0.5 eV too low on average. About a fifth of the library was added after this comparison: most of its magnets, ordered alloys and semimetals, every crystal of over 24 atoms, and those with Pr, Nd or a noble gas. Eleven electron barriers with those metals, seven of them Cr's, were then 0.77 eV off, or 0.43 without Cr on BN, which was 2.2 eV too low. Three more were stopped unfinished.", "properties": {"electron barrier": {"bar": "missed, with an error in a change of substrate of 0.63 eV, against a bar of 0.40 and 1.31 for predicting no change", "least_change_taken_as_resolved": "0.65 eV"}, "hole barrier": {"bar": "missed, with an error in a change of substrate of 0.80 eV, against a bar of 0.40 and 1.71 for predicting no change", "least_change_taken_as_resolved": "0.8 eV"}}, "failed": {"a barrier's change between two metals on one substrate": "an error of 0.44 eV, against a bar of 0.40 and 0.38 for predicting no change", "work of separation": "an error in a change of 1.04 J/m², against a bar of 0.45 and 0.54 for predicting no change"}}, "known_limit": "Against measurements of liquid metals on crystals with a gap, this method's works of separation did worse than predicting no change. They are those of ideal, clean faces, and can be many times the measured ones, above all on diamond, SiC and nitrides.", "warnings": ["Nothing tests how far the two crystals would react in time, or whether this interface could be grown. Other faces, endings or oxygen contents can give very different values."], "caution": "Some of these results are doubtful; see the notes after them.", "substrate": {"formula": "AgLaOS", "space_group": "P4/nmm", "lattice_lengths_A": [4.052, 4.052, 9.009], "face": "(001)", "cells_in_the_ending": 1, "outer_planes_before_relaxing": "Ag, S at 1.7 Å (the cut goes through a plane of Ag₂, and leaves it partly filled, with Ag)", "on_the_relaxed_bare_face": "each element's outermost atom lies at a depth of 0.0 Å for Ag, 1.2 Å for S, 2.9 Å for La and 4.1 Å for O", "hse06_gap_eV": 2.39, "r2scan_rvv10_gap_without_spin_orbit_coupling_eV": 1.77, "spin_orbit_coupling_included": true, "bare_ionisation_energy_eV": 4.79, "bare_electron_affinity_eV": 2.4}, "film": {"formula": "Ti2AlC", "space_group": "P6_3/mmc", "lattice_lengths_A": [3.052, 3.052, 13.682], "face": "(0001)", "cells_in_the_ending": 1, "outer_planes_before_relaxing": "Ti, C at 1.1 Å, Ti at 2.3 Å", "on_the_relaxed_bare_face": "each element's outermost atom lies at a depth of 0.0 Å for Ti, 1.1 Å for C and 4.5 Å for Al", "note": "The lattice lengths are the unstrained crystal's, and the bare levels the strained film's.", "bare_work_function_eV": 4.81}, "fit": "12 cells of Ti₂AlC(0001) on 6 of AgLaOS(001), with [11-20] along [120], in 98.5 Å² and 192 atoms; the film is strained by +4.4% and −2.5% in the plane and −0.3% along its normal", "values": {"electron_barrier_eV": 0.02, "hole_barrier_eV": 2.38, "work_of_separation_J_per_m2": 3.13, "shortest_distance_across_A": 2.4, "interface_dipole_eV": 2.39}, "standard_errors": {"electron_barrier_eV": 0.2, "hole_barrier_eV": 0.2, "interface_dipole_eV": 0.2}, "definitions": {"electron_barrier_eV": "The substrate's conduction edge less the Fermi level.", "hole_barrier_eV": "The Fermi level less the substrate's valence edge.", "work_of_separation_J_per_m2": "The energy to part the interface into two relaxed slabs, with the film still strained.", "shortest_distance_across_A": "The shortest distance between an atom of the substrate and one of the film.", "interface_dipole_eV": "How far joining raises the film's levels against the substrate's, from where a common vacuum level puts them.", "standard_errors": "Rough allowances for tied endings, a field in a slab, charge in r²SCAN's bands or a semimetal's gap on the k-mesh. They aren't statistical, and leave out the method's own error."}, "search": ["the learned potential PET-MAD, with D3's dispersion, relaxed 32 placings of 2 pairs of endings, and has a work of separation of 3.46 J/m² for this one", "AgLaOS ends, before relaxing and in one cell of its face, in Ag, S at 1.7 Å (the cut goes through a plane of Ag₂, and leaves it partly filled, with Ag)", "Ti₂AlC ends, before relaxing and in one cell of its face, in Ti, C at 1.1 Å, Ti at 2.3 Å"], "other_endings": ["in the same DFT with Ti₂AlC ending in Al, Ti at 2.3 Å, which ranks 1.34 J/m² behind: electron barrier 1.38 eV, hole barrier 1.01 eV, dipole +0.52 eV and work of separation 1.77 J/m², with a bare work function of 4.30 eV for Ti₂AlC and Al–S nearest across (its joined cell's furthest atom, of Ag, moved 1.41 Å; less sure, for a rearranged joined cell)"], "bonding": "shortest distance across 2.40 Å (Ti–S, the film's atom first); contacts within 1.17 times their covalent radii and 0.7 Å of both atoms' shortest: Ti–S 12.2 per nm² at 2.40–2.69 Å, Ti–Ag 18.3 per nm² at 2.66–3.21 Å", "structure": {"cell_A": [[4.052, 8.104, 0.0], [-8.104, 8.104, 0.0], [0.0, 0.0, 44.8]], "symbols": "Ag S La O O La S Ag Ag S La O O La S Ag Ag S La O O La S Ag Ag S La O O La S Ag Ag S La O O La S Ag Ag S La O O La S Ag Ag S La O O La S Ag Ag S La O O La S Ag Ag S La O O La S Ag Ag S La O O La S Ag Ag S La O O La S Ag Ag S La O O La S Ag Al Ti C Ti Al Ti C Ti Al Ti C Ti Al Ti C Ti Al Ti C Ti Al Ti C Ti Al Ti C Ti Al Ti C Ti Al Ti C Ti Al Ti C Ti Al Ti C Ti Al Ti C Ti Al Ti C Ti Al Ti C Ti Al Ti C Ti Al Ti C Ti Al Ti C Ti Al Ti C Ti Al Ti C Ti Al Ti C Ti Al Ti C Ti Al Ti C Ti Al Ti C Ti Al Ti C Ti", "substrate_atoms": 96, "positions_from_the_learned_potential_A": [[0.0, 12.15, 7.18], [-4.06, 6.07, 8.38], [-2.03, 4.05, 10.03], [-0.0, 12.16, 11.22], [-2.03, 6.08, 11.25], [-4.05, 6.08, 12.47], [-2.03, 4.05, 14.01], [-0.0, 12.16, 15.75], [-2.03, 6.08, 15.75], [-4.05, 6.08, 17.49], [-2.03, 4.05, 19.02], [-4.0, 4.04, 20.27], [-2.0, 6.08, 20.39], [-4.11, 6.08, 21.49], [-3.17, 6.38, 24.53], [-4.93, 9.27, 24.28], [-4.05, 8.1, 7.18], [-4.06, 10.12, 8.38], [-2.03, 8.1, 10.03], [-4.05, 8.1, 11.22], [-2.03, 10.13, 11.25], [-4.05, 10.13, 12.47], [-2.03, 8.1, 14.01], [-4.05, 8.1, 15.75], [-2.03, 10.13, 15.75], [-4.05, 10.13, 17.49], [-2.03, 8.1, 19.02], [-4.0, 8.11, 20.23], [-1.99, 10.1, 20.29], [-4.03, 10.14, 21.39], [-1.75, 9.31, 24.53], [-3.78, 11.84, 24.21], [-4.05, 12.15, 7.18], [-4.06, 14.18, 8.38], [-2.03, 12.16, 10.03], [-4.05, 12.16, 11.22], [-2.03, 14.18, 11.25], [-4.05, 14.18, 12.47], [-2.03, 12.16, 14.01], [-4.05, 12.16, 15.75], [-2.03, 14.18, 15.75], [-4.05, 14.18, 17.49], [-2.03, 12.16, 19.02], [-4.07, 12.15, 20.24], [-2.03, 14.17, 20.13], [-3.99, 14.16, 21.44], [-1.89, 12.28, 22.73], [-2.38, 14.41, 24.28], [-4.05, 16.2, 7.18], [-0.01, 2.02, 8.38], [-6.08, 8.1, 10.03], [4.05, 8.1, 11.22], [-6.08, 10.13, 11.25], [-0.0, 2.03, 12.47], [-6.08, 8.1, 14.01], [0.0, 0.0, 15.75], [-6.08, 10.13, 15.75], [-0.0, 2.03, 17.49], [-6.08, 8.1, 19.02], [3.99, 8.09, 20.19], [-6.07, 10.18, 20.21], [0.02, 2.01, 21.37], [-6.14, 8.07, 22.47], [1.48, 3.46, 23.98], [0.0, 4.05, 7.18], [-0.01, 6.07, 8.38], [2.02, 4.05, 10.03], [-0.0, 4.05, 11.22], [2.03, 6.08, 11.25], [0.0, 6.08, 12.47], [-6.08, 12.16, 14.01], [-0.0, 4.05, 15.75], [2.03, 6.08, 15.75], [0.0, 6.08, 17.49], [-6.08, 12.16, 19.02], [-0.0, 4.08, 20.31], [2.0, 6.07, 20.39], [0.0, 6.06, 21.56], [1.69, 5.92, 24.45], [0.3, 0.95, 24.28], [0.0, 8.1, 7.18], [-0.01, 10.12, 8.38], [2.02, 8.1, 10.03], [-0.0, 8.1, 11.22], [2.03, 10.13, 11.25], [0.0, 10.13, 12.47], [2.03, 8.1, 14.01], [-0.0, 8.1, 15.75], [2.03, 10.13, 15.75], [0.0, 10.13, 17.49], [2.03, 8.1, 19.02], [0.01, 8.11, 20.47], [2.0, 10.14, 20.36], [-0.03, 10.19, 21.59], [1.44, 9.27, 24.45], [-1.33, 3.83, 24.02], [-0.01, 6.55, 37.62], [0.13, 4.76, 35.4], [1.6, 5.67, 34.25], [0.03, 6.57, 33.11], [0.16, 4.78, 30.86], [0.01, 6.6, 28.57], [1.59, 5.69, 27.52], [0.19, 4.79, 26.31], [-1.7, 9.25, 37.62], [-1.56, 7.46, 35.4], [-0.09, 8.37, 34.25], [-1.66, 9.27, 33.11], [-1.53, 7.48, 30.86], [-1.64, 9.26, 28.58], [-0.09, 8.37, 27.39], [-1.65, 7.51, 26.24], [-3.39, 11.95, 37.62], [-3.24, 10.16, 35.4], [-1.77, 11.07, 34.25], [-3.34, 11.97, 33.11], [-3.21, 10.18, 30.86], [-3.34, 11.96, 28.64], [-1.77, 11.04, 27.45], [-3.23, 10.13, 26.33], [3.03, 6.55, 37.62], [-4.93, 12.87, 35.4], [-3.46, 13.77, 34.25], [3.07, 6.57, 33.11], [-4.9, 12.88, 30.86], [3.05, 6.58, 28.64], [-3.48, 13.75, 27.54], [-4.98, 12.91, 26.36], [-1.36, 3.85, 37.62], [-1.22, 2.06, 35.4], [0.25, 2.96, 34.25], [-1.32, 3.87, 33.11], [-1.19, 2.08, 30.86], [-1.32, 3.88, 28.58], [0.26, 2.99, 27.48], [-1.21, 2.06, 26.3], [-3.05, 6.55, 37.62], [-2.91, 4.76, 35.4], [-1.44, 5.67, 34.25], [-3.01, 6.57, 33.11], [-2.88, 4.78, 30.86], [-2.99, 6.56, 28.61], [-1.43, 5.68, 27.4], [-2.9, 4.8, 26.33], [-4.74, 9.25, 37.62], [-4.6, 7.46, 35.4], [-3.12, 8.37, 34.25], [-4.69, 9.27, 33.11], [-4.56, 7.48, 30.86], [-4.68, 9.27, 28.63], [-3.14, 8.35, 27.45], [-4.61, 7.39, 26.36], [1.68, 3.85, 37.62], [-6.28, 10.16, 35.4], [-4.81, 11.07, 34.25], [1.72, 3.87, 33.11], [-6.25, 10.18, 30.86], [1.71, 3.88, 28.64], [-4.82, 11.08, 27.51], [-6.27, 10.16, 26.44], [1.34, 9.25, 37.62], [1.48, 7.46, 35.4], [2.95, 8.37, 34.25], [1.38, 9.27, 33.11], [1.51, 7.48, 30.86], [1.37, 9.28, 28.58], [2.95, 8.38, 27.47], [1.51, 7.5, 26.29], [-0.35, 11.95, 37.62], [-0.21, 10.16, 35.4], [-2.79, 2.96, 34.25], [-0.3, 11.97, 33.11], [-0.17, 10.18, 30.86], [-0.29, 11.94, 28.58], [-2.78, 2.96, 27.42], [-0.18, 10.1, 26.24], [-6.09, 6.55, 37.62], [-1.89, 12.87, 35.4], [-4.48, 5.67, 34.25], [-6.04, 6.57, 33.11], [-1.86, 12.88, 30.86], [-6.04, 6.56, 28.66], [-4.48, 5.64, 27.48], [-1.96, 12.86, 26.41], [0.33, 1.15, 37.62], [-3.58, 15.57, 35.4], [-6.16, 8.37, 34.25], [0.37, 1.17, 33.11], [-3.55, 15.59, 30.86], [0.35, 1.18, 28.64], [-6.16, 8.36, 27.54], [-3.54, 15.55, 26.47]], "relaxed_positions_A": [[0.0, 12.15, 7.18], [-4.06, 6.07, 8.38], [-2.03, 4.05, 10.03], [-0.0, 12.16, 11.22], [-2.03, 6.08, 11.25], [-4.05, 6.08, 12.47], [-2.03, 4.05, 14.01], [0.0, 12.16, 15.75], [-2.03, 6.08, 15.75], [-4.05, 6.08, 17.49], [-2.03, 4.05, 19.02], [-3.99, 4.04, 20.24], [-1.99, 6.07, 20.38], [-4.11, 6.07, 21.48], [-3.24, 6.35, 24.56], [-4.93, 9.29, 24.32], [-4.05, 8.1, 7.18], [-4.06, 10.12, 8.38], [-2.03, 8.1, 10.03], [-4.05, 8.1, 11.22], [-2.03, 10.13, 11.25], [-4.05, 10.13, 12.47], [-2.03, 8.1, 14.01], [-4.05, 8.1, 15.75], [-2.03, 10.13, 15.75], [-4.05, 10.13, 17.49], [-2.03, 8.1, 19.02], [-3.99, 8.1, 20.21], [-1.99, 10.08, 20.25], [-4.03, 10.16, 21.41], [-1.82, 9.34, 24.56], [-3.74, 11.94, 24.27], [-4.05, 12.15, 7.18], [-4.06, 14.18, 8.38], [-2.03, 12.16, 10.03], [-4.05, 12.16, 11.22], [-2.03, 14.18, 11.25], [-4.05, 14.18, 12.47], [-2.03, 12.16, 14.01], [-4.05, 12.16, 15.75], [-2.03, 14.18, 15.75], [-4.05, 14.18, 17.49], [-2.03, 12.16, 19.02], [-4.08, 12.15, 20.19], [-2.03, 14.17, 20.09], [-3.98, 14.14, 21.45], [-1.94, 12.25, 22.62], [-2.27, 14.45, 24.31], [-4.05, 16.2, 7.18], [-0.01, 2.02, 8.38], [-6.08, 8.1, 10.03], [4.05, 8.1, 11.22], [-6.08, 10.13, 11.25], [0.0, 2.03, 12.47], [-6.08, 8.1, 14.01], [0.0, 0.0, 15.75], [-6.08, 10.13, 15.75], [0.0, 2.03, 17.49], [-6.08, 8.1, 19.02], [3.98, 8.07, 20.16], [-6.07, 10.18, 20.16], [0.04, 2.01, 21.36], [-6.15, 8.08, 22.44], [1.58, 3.53, 23.9], [0.0, 4.05, 7.18], [-0.01, 6.07, 8.38], [2.02, 4.05, 10.03], [-0.0, 4.05, 11.22], [2.03, 6.08, 11.25], [0.0, 6.08, 12.47], [-6.08, 12.16, 14.01], [0.0, 4.05, 15.75], [2.03, 6.08, 15.75], [0.0, 6.08, 17.49], [-6.08, 12.16, 19.02], [-0.0, 4.08, 20.28], [2.0, 6.08, 20.37], [0.03, 6.03, 21.57], [1.73, 5.98, 24.52], [0.34, 1.01, 24.33], [0.0, 8.1, 7.18], [-0.01, 10.12, 8.38], [2.02, 8.1, 10.03], [-0.0, 8.1, 11.22], [2.03, 10.13, 11.25], [0.0, 10.13, 12.47], [2.03, 8.1, 14.01], [0.0, 8.1, 15.75], [2.03, 10.13, 15.75], [0.0, 10.13, 17.49], [2.03, 8.1, 19.02], [0.01, 8.11, 20.46], [2.0, 10.13, 20.32], [-0.04, 10.19, 21.58], [1.4, 9.34, 24.5], [-1.2, 3.75, 24.06], [-0.0, 6.58, 37.67], [0.14, 4.79, 35.45], [1.61, 5.69, 34.3], [0.04, 6.6, 33.16], [0.17, 4.81, 30.91], [-0.02, 6.61, 28.62], [1.55, 5.69, 27.56], [0.16, 4.78, 26.35], [-1.69, 9.28, 37.67], [-1.55, 7.49, 35.45], [-0.08, 8.39, 34.3], [-1.65, 9.3, 33.16], [-1.52, 7.51, 30.91], [-1.68, 9.27, 28.64], [-0.14, 8.38, 27.44], [-1.69, 7.52, 26.3], [-3.38, 11.98, 37.67], [-3.24, 10.19, 35.45], [-1.77, 11.09, 34.3], [-3.34, 12.0, 33.16], [-3.21, 10.21, 30.91], [-3.38, 11.96, 28.69], [-1.8, 11.06, 27.48], [-3.28, 10.16, 26.38], [3.04, 6.58, 37.67], [-4.93, 12.89, 35.45], [-3.46, 13.8, 34.3], [3.08, 6.6, 33.16], [-4.9, 12.91, 30.91], [3.02, 6.6, 28.69], [-3.51, 13.77, 27.58], [-5.0, 12.89, 26.43], [-1.35, 3.87, 37.67], [-1.21, 2.09, 35.45], [0.26, 2.99, 34.3], [-1.31, 3.89, 33.16], [-1.18, 2.1, 30.91], [-1.35, 3.89, 28.63], [0.23, 3.0, 27.51], [-1.25, 2.07, 26.35], [-3.04, 6.58, 37.67], [-2.9, 4.79, 35.45], [-1.43, 5.69, 34.3], [-3.0, 6.6, 33.16], [-2.87, 4.81, 30.91], [-3.02, 6.57, 28.66], [-1.46, 5.68, 27.44], [-2.9, 4.8, 26.36], [-4.73, 9.28, 37.67], [-4.59, 7.49, 35.45], [-3.12, 8.39, 34.3], [-4.69, 9.3, 33.16], [-4.56, 7.51, 30.91], [-4.72, 9.27, 28.69], [-3.17, 8.36, 27.49], [-4.65, 7.41, 26.41], [1.68, 3.87, 37.67], [-6.28, 10.19, 35.45], [-4.81, 11.09, 34.3], [1.73, 3.89, 33.16], [-6.25, 10.21, 30.91], [1.68, 3.89, 28.69], [-4.85, 11.08, 27.56], [-6.31, 10.18, 26.47], [1.35, 9.28, 37.67], [1.49, 7.49, 35.45], [2.96, 8.39, 34.3], [1.39, 9.3, 33.16], [1.52, 7.51, 30.91], [1.34, 9.29, 28.63], [2.92, 8.39, 27.5], [1.46, 7.52, 26.35], [-0.34, 11.98, 37.67], [-0.2, 10.19, 35.45], [-2.78, 2.99, 34.3], [-0.3, 12.0, 33.16], [-0.17, 10.21, 30.91], [-0.32, 11.95, 28.62], [-2.81, 2.97, 27.46], [-0.23, 10.1, 26.29], [-6.08, 6.58, 37.67], [-1.89, 12.89, 35.45], [-4.47, 5.69, 34.3], [-6.04, 6.6, 33.16], [-1.86, 12.91, 30.91], [-6.07, 6.57, 28.71], [-4.5, 5.65, 27.52], [-2.0, 12.89, 26.46], [0.33, 1.17, 37.67], [-3.58, 15.59, 35.45], [-6.16, 8.39, 34.3], [0.38, 1.19, 33.16], [-3.55, 15.61, 30.91], [0.32, 1.19, 28.69], [-6.2, 8.38, 27.57], [-3.56, 15.55, 26.48]], "largest_force_eV_per_A": 0.036}, "notes_on_the_results": {"warnings": ["AgLaOS's bare levels, and so the dipole, are those of its partly filled plane, and may be far from a real surface's. So may the line-up, where the crystals hardly bond.", "The Fermi level has reached r²SCAN's own conduction band, whose carriers hold it back, so the barriers are less sure. The edges are read just behind the relaxed atoms.", "The joined cell has rearranged, moving an atom of Ag in AgLaOS by 4.3 Å, and another search could end elsewhere.", "The crystals have begun to react or mix, and the values include that. These atoms have lost at least half of their shortest bonds to their own crystal, and are bonded to the other: 1 Ag of AgLaOS (from S to Ti)."]}, "run_times": ["structure search with the learned potential PET-MAD and D3 (192 atoms): 292 s on 16 vCPUs (Intel Xeon).", "r²SCAN+rVV10 potentials and edges of a bulk crystal in our DFT code (8 atoms): 13 s on 16 vCPUs (Intel Xeon).", "HSE06 band edges of a bulk crystal in our DFT code (8 atoms): 17 s on 16 vCPUs (Intel Xeon).", "r²SCAN+rVV10 relaxation of a slab in our DFT code, 5 runs (96 to 192 atoms): 90 to 934 s each on 16 vCPUs (Intel Xeon).", "r²SCAN+rVV10 single point of a slab in our DFT code, 2 runs (192 atoms): 459 to 586 s each on 60 vCPUs (AMD EPYC, Intel Xeon).", "r²SCAN+rVV10 single point of a slab in our DFT code, 3 runs (96 atoms): 102 to 165 s each on 16 vCPUs (Intel Xeon)."]}